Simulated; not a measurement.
{"formula": "Ti3PtAl2N", "space_group": "Fd-3m", "property": "plasma frequency and Fermi velocity", "method": {"name": "r²SCAN", "program": "The DFT code and BoltzTraP2 26.3.1", "known_error": "In our tests on 28 metals, its plasma frequencies missed the measured ones by 13% in the median and were mostly too high, most of all in the magnets Fe and FeSn, at 1.7 and 2.6 times the measured."}, "notes": ["BoltzTraP2 interpolated the bands from 72 irreducible k-points. The sums over the Fermi surface are at 300 K, without spin–orbit coupling. The plasma frequency is Drude's, unscreened. All electrons are taken to have one mean free path λ, which isn't calculated. Correlations that make electrons heavier are left out."], "values": {"plasma_frequency_eV": 1.84, "rms_fermi_velocity_1e5_m_per_s": 2.2, "resistivity_times_mean_free_path_1e-16_ohm_m2": 33.4}, "structure": {"origin_choice": 2, "cell": {"a": 11.523}, "sites": [["Ti", "48f", 0.4426, 0.125, 0.125], ["Pt", "16c", 0, 0, 0], ["Al", "32e", 0.2097, 0.2097, 0.2097], ["N", "16d", 0.5, 0.5, 0.5]], "relaxed_in": "r²SCAN", "starting_structure": "a guess, made by putting other elements into another crystal's structure, and relaxing or resizing it with learned potentials"}, "ground_state": {"method": "r²SCAN", "program": "dft", "energy_above_hull_meV_per_atom": 0, "magnetic_order": "none"}, "notes_on_the_results": {"notes": ["On their own k-mesh, these sums have 0.37 states per eV and atom at the Fermi level."]}, "run_times": {"this_property": ["r²SCAN single point with band energies, 5 runs (28 atoms, 5×5×5 k-mesh): from 9 s (bands at 29 k-points) to 1.7 min (bands at 320 k-points) on 16 vCPUs, summing to 3.7 min.", "BoltzTraP2, band interpolation and Boltzmann transport, 3 runs (28 atoms, 9 bands): from 3 s (16 irreducible k-points) to 3 s (72 irreducible k-points) on 4 vCPUs, summing to 9 s.", "Together these used 60 vCPU-minutes."]}}